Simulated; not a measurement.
{"film": "amorphous In–Ga oxide (In:Ga = 1:1)", "defect": "one added F", "series": "Added F atoms in amorphous In–Ga oxide (In:Ga = 1:1), from site to site", "method": "Plane-wave PAW DFT in our DFT code, at the one k-point (¼, ¼, ¼) and at the film's own fixed lattice. r²SCAN found the structures, with the middle of a smooth cutoff at 330 eV in the searches and then at 540 eV. HSE06, DD-PBE0 and HISS are single points at those structures, at 510 eV. DD-PBE0 has 1/ε∞ = 0.275 of exact exchange, by the film's calculated ε∞, and HISS is a double range-separated hybrid. An even number of electrons was relaxed without spin, and then tested for a lower magnetic state in r²SCAN, but not in the hybrids. \"HSE06, relaxed\" is no single point, but has each structure converged again in HSE06. At each charge DFT relaxed starting structures about the site. Where a first round of those gave a form of the wanted sort, with an even number of electrons, a learned potential proposed more. The lowest form of that sort was taken, which needn't be the lowest in the cell. Where hops were searched, it then settled, step by step, into any lower minimum that it reaches with its charge kept, either over less than 0.2 eV or, if that minimum is no hop away, by a way no higher than its lowest hop. The film wasn't annealed about it. Only the ion F⁻ was searched, between the film's atoms or in the place of an O that it pushes out. The first starts lay within about 3.5 Å of the chosen O, and were followed wherever they relaxed to. A hop moves the defect by over 1.5 Å, or changes which anions are bonded to each other. It keeps its charge all the way, and in r²SCAN has a barrier back of at least 0.15 eV. Ways on which the charge leaves for a band weren't aimed at, and don't count. A move of under 2.5 Å counts only if the ion both loses a metal and gains one. Changing places with an O was hardly searched. A hop may only cross the void that it's in, and leaving that can take several times as much, so the lowest doesn't show how mobile it is. A hop's barrier is r²SCAN's highest saddle over the start, with no zero-point energy or correction for images. Where it has several, those within 0.1 eV of that one were tested too, and some lower ones, as where its prefactor is large. Its rate adds the waiting time over any of them that lengthens the wait by a quarter or more in some method. An untested one may still be the slowest. A rate is along that one way, and counts no time in any minimum but the start. A hop's end may fall further. A single hop may be undone, so these aren't the activation energies of diffusion. Climbing-image nudged elastic bands (NEBs) ran towards the likeliest neighbouring minima. A saddle was sought at each hump, and any that converged was relaxed down both sides, until saddles, or NEBs with no hump, joined the two ends, or a few rounds had run. The lowest hops found are given, with each sort of end in turn. Rates are from harmonic transition-state theory with quantum modes and no thermal expansion, times Skodje and Truhlar's tunnelling factor for a parabolic barrier. A prefactor is one saddle's rate divided by exp(−barrier/kT), so it includes the zero-point energy, which the barrier leaves out. Every method's rate has r²SCAN's prefactor, in which any other mode within 15 cm⁻¹ of zero counts as 15. The modes are the whole cell's, at the lower cutoff. Structures and charges are r²SCAN's. A way that was still unjoined after a few rounds of NEBs was dropped, unless those put it under every joined hop, in which case more were run. In, Ga and Zn count as bonded to O, F or N within 2.65, 2.35 and 2.5 Å, and to Cl within 0.35 more. Two anions are bonded within 2.1 Å, or 2.3 with Cl. A metal's count of O leaves out an added O₂. Its bond to O is broken or made if it passes that length by 0.15 Å on both sides.", "film's_making": "The film is modelled by 8 cubic, periodic and stoichiometric cells of 180 atoms, with no surface and no hydrogen of their own. A learned potential cooled each from a melt, at 10 K/ps from 1,900 to 700 K, at no pressure. r²SCAN relaxed the cells to zero pressure, though a cube keeps a shear stress of about 1 GPa, and aged them: it put a vacancy (neutral, and +2) or a proton at each O, or a hydride beside each metal atom, relaxed, undid that and relaxed again, and kept any form that was over 0.04 eV lower with no O–O or metal–metal bond. A wider search can still find lower ones. A sputtered or ALD film isn't made so, and its structure may differ.", "known_errors": "At 14 sites of seven such defects in two compositions, r²SCAN's search was repeated with about twice the starts and paths. Two, of F and Cl in an O's place, found lower starts and hadn't ended. Of the others' 14 lowest barriers, eight stayed within 0.05 eV, and six fell, by 3 to 23%, so a lower hop is often missed. Converged again in cells four times as large, in r²SCAN at the lower cutoff, 13 barriers moved by 0.06 eV (root mean square; 4% of their mean), and one of them by about 20%. Another, which moves 26 atoms, didn't converge there. At the same structures, 94 r²SCAN barriers, none of them O₂'s, differed in VASP by 0.05 eV (root mean square; 4% of their mean), and the oxide ion's by 9%. Against the RPA at the same structures, 131 barriers of F, Cl, N₂ and the oxide ion differed by 8% in r²SCAN, 4% in HSE06, 5% in DD-PBE0 and 14% in HISS (root mean squares, over their mean of 1.3 eV). These defects' prefactors weren't tested, and nor was the harmonic approximation.", "lab_check": "We know of no measured barrier or rate that is surely this defect's, so these values are unchecked.", "cell": {"atoms": "In36 Ga36 O108", "side_Å": 13.16, "film's_density_g/cm³": 6.02}, "site": "cell 8, site 169, an O that was chosen at random, apart from its cell's others", "charges": [{"charge": "−1", "start": {"it_is": "a fluoride ion", "its_anions": [{"atom": "F", "its_metals_(and_how_many_O_each_has)": "In at 2.17 Å (5 O), Ga at 2.24 Å (4 O), In at 2.62 Å (5 O)", "Bader_charge_e": -0.81}]}, "search": "21 relaxations at neighbouring places, 26 NEBs and 20 saddles, some of which may be the same", "hops": [{"hop": "F moves to another place", "its_move_Å": 1.8, "its_metals": {"kept": "In", "lost": "InGa", "gained": "Ga"}, "saddles_on_the_way": 2, "film's_change": {"furthest_move": "F by 1.80 Å", "move_over_0.5_Å": "1 F, 8 O, 3 In and 2 Ga", "bonds_broken": "4 In–O and 2 Ga–O", "bonds_made": "5 In–O and 2 Ga–O"}, "saddle": {"its_unstable_mode_moves_most": "F", "its_anions": [{"atom": "F", "its_metals_(and_how_many_O_each_has)": "In at 2.16 Å (5 O), In at 2.24 Å (5 O)", "Bader_charge_e": -0.79}], "atoms_within_3.5_Å_of_the_moving_F_xyz": "F 0.00 0.00 0.00; In 0.60 0.23 -2.06; In 1.15 -1.37 1.34; O 0.91 -2.13 -0.87; O -0.61 -0.78 2.35; O 1.63 1.92 -0.42; O -1.40 0.82 -2.11; Ga -2.13 -0.95 1.33; O -0.93 2.23 1.56; Ga 0.27 2.89 0.34; O -2.08 -2.06 -0.18; Ga -0.79 -2.49 -1.41; O 1.66 0.87 2.60; O 3.11 -0.81 0.96; O -3.27 0.39 0.82; Ga -2.61 2.09 0.80; O -1.04 -1.54 -2.97", "imaginary_wavenumber_cm⁻¹": 35}, "end": {"it_is": "a fluoride ion", "its_anions": [{"atom": "F", "its_metals_(and_how_many_O_each_has)": "Ga at 1.96 Å (4 O), In at 2.48 Å (5 O)", "Bader_charge_e": -0.82}]}, "end_over_the_start_eV": {"r²SCAN": 0.24, "HSE06": 0.23, "DD-PBE0": 0.24, "HISS": 0.28, "HSE06, relaxed": 0.26}, "barrier_eV": {"r²SCAN": 0.6, "HSE06": 0.68, "DD-PBE0": 0.7, "HISS": 0.75}, "barrier's_range_across_methods": {"eV": 0.15, "percent_of_their_mean": 22}, "zero-point_change_eV": -0.02, "other_saddles_that_slow_it": [{"over_r²SCAN's_highest_eV": {"r²SCAN": -0.04, "HSE06": -0.12, "DD-PBE0": -0.14, "HISS": -0.21}, "imaginary_wavenumber_cm⁻¹": 43, "zero-point_change_eV": 0.0, "prefactor_THz": {"100 °C": 2.2, "250 °C": 2.3, "400 °C": 2.3}}], "rates": {"100 °C": {"prefactor_THz": 9.1, "log10_of_the_rate_per_second": {"r²SCAN": 4.5, "HSE06": 3.7, "DD-PBE0": 3.5, "HISS": 2.8}, "range_in_decades": 1.7}, "250 °C": {"prefactor_THz": 8.3, "log10_of_the_rate_per_second": {"r²SCAN": 6.7, "HSE06": 6.2, "DD-PBE0": 6.2, "HISS": 5.7}, "range_in_decades": 1.1}, "400 °C": {"prefactor_THz": 8.0, "log10_of_the_rate_per_second": {"r²SCAN": 8.0, "HSE06": 7.6, "DD-PBE0": 7.6, "HISS": 7.2}, "range_in_decades": 0.7}}, "notes": ["At the saddle, a run in relaxed HSE06 failed.", "Its rates count the other saddle given too, while the barrier and the prefactor beside them are those of r²SCAN's highest alone. A height over it is from single points at both saddles, as the search left them, with spin tested only at a narrow gap.", "Much of the cell rearranges on the way, so its barrier and prefactor may depend strongly on the cell's size."]}, {"hop": "F moves to another place", "its_move_Å": 2.57, "its_metals": {"kept": "In", "lost": "InGa", "gained": "In"}, "saddles_on_the_way": 1, "film's_change": {"furthest_move": "F by 2.57 Å", "move_over_0.5_Å": "1 F, 8 O, 2 In and 1 Ga", "bonds_broken": "4 In–O and 2 Ga–O", "bonds_made": "5 In–O and 2 Ga–O"}, "saddle": {"its_unstable_mode_moves_most": "F", "its_anions": [{"atom": "F", "its_metals_(and_how_many_O_each_has)": "In at 2.07 Å (5 O), In at 2.51 Å (5 O)", "Bader_charge_e": -0.8}], "atoms_within_3.5_Å_of_the_moving_F_xyz": "F 0.00 0.00 0.00; In -1.70 -0.05 -1.19; In 2.29 -0.84 0.57; O 0.85 -0.85 2.27; O -1.53 -2.10 0.21; O 2.24 1.18 0.81; O -0.50 -1.35 -2.40; O -0.31 2.50 1.25; In 0.89 1.30 2.36; O -1.05 1.76 -2.01; In -1.00 -1.71 2.33; O 1.78 -2.66 -0.40; In -0.17 -3.09 -1.18; In -0.30 3.30 -0.73", "imaginary_wavenumber_cm⁻¹": 83}, "end": {"it_is": "a fluoride ion", "its_anions": [{"atom": "F", "its_metals_(and_how_many_O_each_has)": "In at 2.12 Å (5 O), In at 2.14 Å (5 O)", "Bader_charge_e": -0.8}]}, "end_over_the_start_eV": {"r²SCAN": -0.09, "HSE06": -0.09, "DD-PBE0": -0.09, "HISS": -0.09, "HSE06, relaxed": -0.07}, "barrier_eV": {"r²SCAN": 0.74, "HSE06": 0.72, "DD-PBE0": 0.73, "HISS": 0.73, "HSE06, relaxed": 0.73}, "barrier's_range_across_methods": {"eV": 0.02, "percent_of_their_mean": 2}, "zero-point_change_eV": 0.01, "rates": {"100 °C": {"prefactor_THz": 2.8, "log10_of_the_rate_per_second": {"r²SCAN": 2.4, "HSE06": 2.6, "DD-PBE0": 2.6, "HISS": 2.6, "HSE06, relaxed": 2.6}, "range_in_decades": 0.2}, "250 °C": {"prefactor_THz": 3.0, "log10_of_the_rate_per_second": {"r²SCAN": 5.3, "HSE06": 5.5, "DD-PBE0": 5.5, "HISS": 5.4, "HSE06, relaxed": 5.5}, "range_in_decades": 0.2}, "400 °C": {"prefactor_THz": 3.1, "log10_of_the_rate_per_second": {"r²SCAN": 6.9, "HSE06": 7.1, "DD-PBE0": 7.1, "HISS": 7.0, "HSE06, relaxed": 7.0}, "range_in_decades": 0.1}}}], "barriers_of_the_other_hops_that_were_found,_in_r²SCAN_at_the_lower_cutoff_eV": [2.42]}], "note_on_the_runs": "A run of rough relaxations has up to four, with the time of all and the steps of the longest.", "run_times": ["rough r²SCAN relaxations of a search, in our DFT code, 6 runs (181 atoms): 114 to 2,585 s each on 4 vCPUs (AMD EPYC, Intel Xeon).", "rough r²SCAN bands, with their saddles and descents, in our DFT code, 26 runs (181 atoms): 549 to 15,281 s each on 4 vCPUs (AMD EPYC, Intel Xeon).", "r²SCAN saddle search and single point, in our DFT code, 2 runs (181 atoms): 358 to 634 s each on 8 vCPUs (Intel Xeon).", "single points in HSE06, DD-PBE0, HISS, with the search for lower states, in our DFT code, 4 runs (181 atoms): 787 to 2,189 s each on 16 vCPUs (AMD EPYC, Intel Xeon).", "r²SCAN relaxation and single point, in our DFT code, 2 runs (181 atoms): 293 to 498 s each on 8 vCPUs (Intel Xeon).", "HSE06 relaxation and single point, in our DFT code, 2 runs (181 atoms): 438 to 1,087 s each on 16 vCPUs (AMD EPYC, Intel Xeon).", "the whole cell's rough r²SCAN force constants, by finite differences, in our DFT code, 2 runs (181 atoms): 14,423 to 18,346 s each on 4 vCPUs (AMD EPYC).", "the whole cell's rough r²SCAN force constants, by finite differences, in our DFT code, 2 runs (181 atoms): 232 to 241 s each on one H100.", "HSE06 saddle search and single point, in our DFT code (181 atoms): 999 s on 16 vCPUs (AMD EPYC).", "single points in r²SCAN, HSE06, DD-PBE0, HISS, with the search for lower states, in our DFT code, 2 runs (181 atoms): 48 to 53 s each on one H100."]}